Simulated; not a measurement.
{"formula": "Zr5InSb3", "space_group": "P6_3/mcm", "property": "Bader charges", "method": {"name": "r²SCAN, with Bader's analysis of the density", "program": "our DFT code", "known_error": "In our tests on over 100 crystals, our DFT code's and VASP's mean charges of an element differed by 0.01 e in the median, and by about 0.3 e at most, in perchlorates, where our DFT code's match a calculation with all the electrons."}, "notes": ["Sites are numbered by element in the order of the structure's list, and are given only where an element's atoms differ by 0.05 e or more.", "A Bader charge is not an oxidation state: in a salt it's usually smaller, and in an alloy it also counts how the atoms share the space.", "Our own script averages the atoms' charges, and gives any maximum of the density on a bond between two like atoms of a non-metal or metalloid to those atoms.", "Electrons between the atoms, as in an electride, count as an atom's unless the density has a maximum there.", "The values leave out spin–orbit coupling."], "structure": {"cell": {"a": 8.791, "c": 5.906}, "sites": [["Zr", "4d", "1/3", "2/3", 0], ["Zr", "6g", 0.2822, 0, 0.25], ["In", "2b", 0, 0, 0], ["Sb", "6g", 0.6156, 0, 0.25]], "relaxed_in": "r²SCAN", "starting_structure": "a guess, made by putting other elements into another crystal's structure, and relaxing or resizing it with learned potentials"}, "values": {"mean_charges_e": {"Zr": 1.11, "In": -0.93, "Sb": -1.54}, "charges_of_unlike_sites_e": {"Zr1": 0.93, "Zr2": 1.23}, "mean_basin_volumes_Å3": {"Zr": 16.9, "In": 23.6, "Sb": 29.8}}, "ground_state": {"method": "r²SCAN", "program": "our DFT code", "energy_above_hull_meV_per_atom": 6, "magnetic_order": "none"}, "run_times": {"this_property": ["Our DFT code, r²SCAN single point with Bader charges (18 atoms, 324 k-points): 17 s on 16 vCPUs (AMD EPYC)."]}}